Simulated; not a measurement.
{"formula": "Ni9Ga2S2", "space_group": "I-4m2", "property": "magnetic ground state among collinear orders", "method": {"name": "r²SCAN", "program": "dft", "known_error": "On metals of V to Ni other than oxides and halides in our tests, it told rightly whether a magnet has a net moment or is an antiferromagnet in 82 of 96, made strong magnets' net moments 14% too large on average, and gave moments to 13 of 22 that have no magnetic order. Its competing phases and elements may have used any of our builds. Put on one zero, their energies agreed within 0.13 meV per atom in nine of ten, but about one magnetic run in fifty ended in another state."}, "notes": ["The moments are spins alone, and a site's is that within a sphere whose radius is about 0.4 of its atom's shortest bond.", "A label such as Ni1 counts that element's sites, in the structure's order.", "Moments that are too large can reverse the polarisation's sign, as they do in iron.", "In our tests r²SCAN made most magnetic metals' net moments too large, a few by over half. A weak moment can be several times too large, and even a large one may not be real."], "caution": "Some of these results are doubtful; see the notes after them.", "values": {"magnetic_order": "ferrimagnetic", "kind_of_order_is_decided_in_this_method": false, "net_moment_μB_per_formula_unit": 0.64, "magnetisation_T": 0.048, "site_moments_μB": {"Ni1": 0.12, "Ni2": 0.27, "Ni3": -0.2, "Ni4": 0.24, "Ni5": -0.1, "S": 0.03}, "spin_polarisation_at_fermi_level_percent": -15, "list_of_orders": [{"order": "spins opposed in all of the Ni4–Ni4 pairs at 5.16 Å and all of the Ni2–Ni4 pairs at 7.03 Å (0.2 μB on only 4/7 of the Ni)", "energy_meV_per_magnetic_atom": 0.0}, {"order": "spins opposed in all of the Ni2–Ni3 pairs at 3.51 Å, none of the Ni4–Ni4 pairs at 5.16 Å, all of the Ni1–Ni3 pairs at 6.10 Å and none of the Ni2–Ni4 pairs at 7.03 Å", "energy_meV_per_magnetic_atom": 0}, {"order": "spins opposed in none of the Ni4–Ni4 pairs at 5.16 Å and all of the Ni2–Ni4 pairs at 7.03 Å (0.2 μB on only 4/7 of the Ni)", "energy_meV_per_magnetic_atom": 0.3}]}, "structure": {"cell": {"a": 3.573, "c": 24.391}, "sites": [["Ni", "2a", 0, 0, 0], ["Ni", "4e", 0, 0, 0.106], ["Ni", "4e", 0, 0, 0.2499], ["Ni", "4e", 0, 0, 0.3943], ["Ni", "4f", 0, 0.5, 0.1793], ["Ga", "4f", 0, 0.5, 0.6783], ["S", "4f", 0, 0.5, 0.0532]], "relaxed_in": "r²SCAN", "starting_structure": "a guess, made by putting other elements into another crystal's structure, and relaxing or resizing it with learned potentials"}, "ground_state": {"method": "r²SCAN", "program": "dft", "energy_above_hull_meV_per_atom": 5}, "notes_on_the_results": {"notes": ["By their coarse meshes of k-points, the list's energies can be several meV off.", "The polarisation is averaged over about 0.1 eV, and is negative since it favours the minority spin.", "The magnetic order is undecided, since the lowest states are too close to rank with confidence. One of them has opposed spins and no net moment, and the values are for another. Spins are parallel out to 2.53 Å, and opposed in all of the Ni2–Ni3 pairs at 3.51 Å and in all of the Ni3–Ni4 pairs at 3.52 Å. DFT often gives a metal weak moments that the real one lacks, so this one's may not be real.", "This is the lowest state found from 53 collinear starts. The list's distances and energies, per magnetic atom, are from rougher runs with fewer k-points, on the structure relaxed from parallel spins. The order that ends lowest has all of Ni2–Ni3 at 3.51 Å, none of Ni4–Ni4 at 5.16 Å and none of Ni2–Ni4 at 7.03 Å opposed. Some spins of a parallel start turned over by themselves, so there is no relaxed parallel state to compare with. The list leaves out the state without moments, which lies at +1.1. The atoms that count as magnetic here are 2/3 of the Ni."]}}